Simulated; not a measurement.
{"formula": "Y5Mg4Pd2", "space_group": "Pbam", "property": "Bader charges", "method": {"name": "r²SCAN, with Bader's analysis of the density", "program": "our DFT code", "known_error": "In our tests on over 100 crystals, our DFT code's and VASP's mean charges of an element differed by 0.01 e in the median, and by about 0.3 e at most, in perchlorates, where our DFT code's match a calculation with all the electrons."}, "notes": ["Sites are numbered by element in the order of the structure's list, and are given only where an element's atoms differ by 0.05 e or more.", "A Bader charge is not an oxidation state: in a salt it's usually smaller, and in an alloy it also counts how the atoms share the space.", "Our own script averages the atoms' charges, and gives any maximum of the density on a bond between two like atoms of a non-metal or metalloid to those atoms.", "Electrons between the atoms, as in an electride, count as an atom's unless the density has a maximum there."], "values": {"mean_charges_e": {"Y": 1.23, "Mg": -0.18, "Pd": -2.72}, "charges_of_unlike_sites_e": {"Y1": 0.82, "Y2": 1.19, "Y3": 1.49, "Mg1": 0.08, "Mg2": -0.45}, "mean_basin_volumes_Å3": {"Y": 21.0, "Mg": 24.4, "Pd": 37.7}}, "structure": {"cell": {"a": 8.233, "b": 18.515, "c": 3.643}, "sites": [["Y", "2a", 0, 0, 0], ["Y", "4g", 0.1177, 0.4138, 0], ["Y", "4g", 0.2497, 0.2202, 0], ["Mg", "4h", 0.0662, 0.85, 0.5], ["Mg", "4h", 0.2075, 0.5677, 0.5], ["Pd", "4h", 0.029, 0.3025, 0.5]], "relaxed_in": "r²SCAN", "starting_structure": "a guess, made by putting other elements into another crystal's structure, and relaxing or resizing it with learned potentials"}, "ground_state": {"method": "r²SCAN", "program": "our DFT code", "energy_above_hull_meV_per_atom": 0, "magnetic_order": "none"}, "run_times": {"this_property": ["Our DFT code, r²SCAN single point with Bader charges (22 atoms, 180 k-points): 27 s on 16 vCPUs (AMD EPYC)."]}}